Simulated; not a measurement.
{"formula": "Al2Se3", "space_group": "Pnma", "property": "orbital make-up of the electronic states", "method": {"name": "r²SCAN, with Löwdin's projections of the states", "program": "our DFT code", "known_error": "In our tests on 61 crystals, our DFT code and VASP agreed within 0.05 eV on a centre and 1 point on a share nine times in ten, but another choice of orbitals often changes a share by 10 to 60% of itself, and typically moves a centre by 0.1 eV, or by 0.3 for an early metal's d and 0.7 for a metal's p."}, "notes": ["Our DFT code projects the states on free atoms' orbitals, made orthogonal by Löwdin's method, and our own script averages over energy, so counts and shares are approximate.", "A shell's centre is the mean energy of the middle 80% of its filled states, over all its element's atoms, and its marks are the means around their 10% and 90% points. Its count includes its share of the bonds, so a formally empty shell has one too.", "Energies are from the valence-band top, and states are counted down to −17 eV. A shell may have gaps between its marks, so its centre is a mean and needn't be a level. Weight in a distant band can pull a mark far out, and the centre too.", "The shares of the highest filled and the lowest empty state are means over any states that are degenerate with them. Those within 0.3 eV can differ, since a flatter band nearby can outweigh that state.", "These states are calculated without spin–orbit coupling, which would split Se 4p.", "The remaining notes are on the crystal's structure and ground state.", "The gap in r²SCAN is typically 20 to 30% too narrow, by our tests."], "caution": "Some of these results are doubtful; see the notes after them.", "structure": {"cell": {"a": 10.328, "b": 3.742, "c": 12.543}, "sites": [["Al", "4c", 0.1016, 0.25, 0.1128], ["Al", "4c", 0.2658, 0.25, 0.794], ["Se", "4c", 0.0748, 0.25, 0.9032], ["Se", "4c", 0.0935, 0.25, 0.3204], ["Se", "4c", 0.2336, 0.25, 0.6064]], "relaxed_in": "r²SCAN", "starting_structure": "a guess, made by putting other elements into another crystal's structure, and relaxing or resizing it with learned potentials"}, "values": {"filled_shells": {"Al 3p": {"electrons_per_atom": 1.7, "centre_eV": null, "lower_mark_eV": null, "upper_mark_eV": -1.2}, "Se 4p": {"electrons_per_atom": 4.6, "centre_eV": -2.09, "lower_mark_eV": -4.9, "upper_mark_eV": -0.4}}, "shares_within_0.3_eV_of_the_valence_band_top_percent": {"Se 4p": 94, "Al 3p": 3, "the rest": 3}, "shares_within_0.3_eV_of_the_conduction_band_bottom_percent": {"Se 4p": 25, "Al 3p": 21, "the rest": 54}, "shares_of_the_highest_filled_state_percent": {"Se 4p": 95, "Al 3p": 2, "the rest": 3}, "shares_of_the_lowest_empty_state_percent": {"Se 4p": 26, "Al 3p": 22, "the rest": 51}}, "ground_state": {"method": "r²SCAN", "program": "our DFT code", "energy_above_hull_meV_per_atom": 0, "magnetic_order": "none"}, "notes_on_the_results": {"notes": ["Part of Al 3p lies far down, among the s bands, which pull its lower mark down to −12.8 eV, and can pull its centre too, which comes out at −5.53 eV, so neither is given as a value.", "The rest of the states lies in shells that aren't named, such as most elements' outer s, or in no orbital, as between the atoms. At the conduction-band bottom it is so large that the named shells are a poor description."]}, "run_times": {"this_property": ["Our DFT code, r²SCAN single point with density of states (20 atoms, 63 k-points, 450-point k-mesh for the density of states): 56 s on 16 vCPUs (Intel Xeon)."]}}